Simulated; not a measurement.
{"formula": "YTi2Ni9", "space_group": "P4/mmm", "property": "plasma frequency and Fermi velocity", "method": {"name": "r²SCAN", "program": "The DFT code and BoltzTraP2 26.3.1", "known_error": "In our tests on 28 metals, its plasma frequencies missed the measured ones by 13% in the median and were mostly too high, most of all in the magnets Fe and FeSn, at 1.7 and 2.6 times the measured."}, "notes": ["BoltzTraP2 interpolated the bands from 889 irreducible k-points. The sums over the Fermi surface are at 300 K, without spin–orbit coupling. The plasma frequency is Drude's, unscreened. All electrons are taken to have one mean free path λ, which isn't calculated. Correlations that make electrons heavier are left out."], "values": {"plasma_frequency_eV": 2.81, "rms_fermi_velocity_1e5_m_per_s": 2.76, "resistivity_times_mean_free_path_1e-16_ohm_m2": 24.0, "lowest_plasma_frequency_eV": 2.54, "highest_plasma_frequency_eV": 2.93, "resistivity_times_mean_free_path_along_best_axis_1e-16_ohm_m2": 23.5, "resistivity_times_mean_free_path_along_worst_axis_1e-16_ohm_m2": 25.0}, "structure": {"cell": {"a": 3.662, "c": 10.921}, "sites": [["Y", "1a", 0, 0, 0], ["Ti", "2g", 0, 0, 0.3396], ["Ni", "1c", 0.5, 0.5, 0], ["Ni", "2e", 0, 0.5, 0.5], ["Ni", "2h", 0.5, 0.5, 0.342], ["Ni", "4i", 0, 0.5, 0.1859]], "relaxed_in": "r²SCAN", "starting_structure": "a guess, made by putting other elements into a known structure and scaling its cell"}, "ground_state": {"method": "r²SCAN", "program": "dft", "energy_above_hull_meV_per_atom": 77, "magnetic_order": "none"}, "notes_on_the_results": {"notes": ["The plasma frequency is 2.93 eV in the ab plane and 2.54 along c, with a root mean square of 2.81. On their own k-mesh, these sums have 0.48 states per eV and atom at the Fermi level.", "The resistivity times λ is 23.5 × 10⁻¹⁶ Ω m² in the ab plane and 25.0 along c, with a harmonic mean of 24.0."]}, "run_times": {"this_property": ["r²SCAN single point with band energies (12 atoms, 324 k-points, bands at 60 k-points): 12 s on 4 vCPUs (AMD EPYC).", "r²SCAN single point with band energies, 7 runs (12 atoms, 324 k-points): from 9 s (bands at 140 k-points) to 17 s (bands at 320 k-points) on 16 vCPUs (AMD EPYC), summing to 93 s.", "BoltzTraP2, band interpolation and Boltzmann transport, 4 runs (12 atoms, 8 bands): from 6 s (60 irreducible k-points) to 12 s (889 irreducible k-points) on 4 vCPUs (AMD EPYC), summing to 32 s.", "Together these used 28 vCPU-minutes."]}}